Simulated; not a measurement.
{"property": "nucleation of a metal on a surface: a small cluster, flat against heaped", "metal": "Nb", "atoms": 4, "substrate": "monolayer MoSe₂", "series": ["Nb clusters on monolayer MoSe₂, by the number of atoms", "Clusters of 4 atoms on monolayer MoSe₂, by the metal", "Clusters of 4 Nb atoms, by the substrate"], "slab": "It's one free-standing layer. Its cell has 48 atoms.", "method": "Plane-wave PAW DFT, with a dipole correction, a 2×2 k-mesh and 0.03 eV of Gaussian smearing, from which the energies are extrapolated to none. r²SCAN+rVV10 (cutoff 450 eV) chose the structures. PBEsol (420 eV) and rev-vdW-DF2 (420 eV) relaxed those again wherever they give a value, with no wider search. Each of these has its own lattice constant. HSE06+D3(BJ) (420 eV) gives single points on r²SCAN+rVV10's structures. In the DFT code each final energy had a search for lower electronic states with collinear spins, which doesn't try every magnetic order. There is no spin–orbit, zero-point or thermal term, and no vibrations were calculated. The free atom is in each method's lowest state, which needn't be the real atom's.", "search": "The learned potentials PET-MAD-S v1.6.0 and PET-OMat-S v1.0.0 (with D3) and a third one relaxed 450 random, grown and altered starts, and any that split or came within 4.3 Å of its periodic image was dropped. r²SCAN+rVV10 at 450 eV on a 1×1 k-mesh shifted off Γ began to relax 17 of their low structures, and went on with 6, of which 4 had the full settings. A potential also chose some of the relaxations' steps, but every structure here ends on DFT's own forces (at most 0.06 eV/Å, or 0.08 in the other relaxed methods).", "definitions": "A cluster is heaped if an atom sits on top of others, or stands over 1.2 Å above one and clearly further from the slab, so an upright one counts. Any other is called flat, and can be tilted, puckered or even three-dimensional. Either may be a saddle. One under which a bond of the slab has parted counts apart, as reacted. Reactions, alloying and defects weren't searched for. But for their difference, the energies are of the lower of flat and heaped, and a positive binding is a gain.", "known_errors": "This method missed our own marks against measurements. In r²SCAN+rVV10, dimers' binding on metals had a median error of 47% (0.09 eV; always guessing the measured median gives 34%), too strong in 6 of 14, with the right sign in 10 of 11 changes over 0.1 eV. Lone atoms' binding, nearly all on metals, had a median error of 26% (0.53 eV; always guessing the measured median gives 15%), too strong in 21 of 26, with the right sign in 48 of 62 changes over 0.1 eV. Whether the flat cluster of six is the lower gave the observed wetting in 50 of 59 pairs, and wrongly said 'wets' in 9 and 'does not wet' in 0, while guessing that metals alone are wetted gets 50. No nitride, silica or passivated face was among these. A search of twice the effort from another seed, on 25 random pairs of this sort, ended over 0.1 eV lower for 8 of 129 structures and as much higher for 1 (by at most 1.2 eV, or 11% of that one's binding against free atoms). It found 6 forms that the first hadn't, and missed 3. With a denser mesh (and a metal one layer thicker) or a wider sheet, the binding per atom of 12 clusters of four against free atoms moved by at most 0.09 eV (2%). Heaped less flat moved by at most 0.11 eV (10% of its mean size), but for one case whose new search missed the lowest heap, by 2.0 eV.", "doubts": ["Some of these results are doubtful; see the notes after them."], "energies_eV": {"heaped less flat, for the whole cluster (positive if flat is lower)": {"r²SCAN+rVV10": -0.64, "PBEsol": -0.6, "rev-vdW-DF2": -0.5, "HSE06+D3(BJ)": -0.75}, "binding per atom, against lone adatoms": {"r²SCAN+rVV10": 1.8, "HSE06+D3(BJ)": 1.67}, "binding of the last atom, against a lone adatom": {"r²SCAN+rVV10": 2.61}, "energy per atom over the bulk metal": {"r²SCAN+rVV10": 2.79, "PBEsol": 2.8, "rev-vdW-DF2": 2.73}, "binding per atom, against free atoms": {"r²SCAN+rVV10": 3.97, "PBEsol": 4.91, "rev-vdW-DF2": 4.61, "HSE06+D3(BJ)": 4.11}, "binding against two clusters, of 2 and 2 atoms": {"r²SCAN+rVV10": 4.3, "PBEsol": 3.88, "rev-vdW-DF2": 3.9, "HSE06+D3(BJ)": 4.26}}, "agreement_on_the_sign": {"heaped less flat, for the whole cluster (positive if flat is lower)": "all 4 methods agree", "binding per atom, against lone adatoms": "all 4 methods agree"}, "structures_in_r²SCAN+rVV10": {"surface_cell_ang": [[13.22, 0.0], [6.61, 11.44]], "flat": {"shape": "planar", "raised_atoms": 0, "distances_between_neighbours_ang": [2.26, 2.41, 2.44, 2.6, 2.76], "each_atom's_nearest_in_the_slab_ang": ["Se 2.54, Se 2.66, Se 2.88", "Se 2.64", "Se 2.56", "Se 2.69"], "heights_over_the_clean_slab's_highest_atom_but_H_ang": [1.8, 2.41, 2.4, 2.56], "largest_move_of_a_slab_atom_but_H_ang": 0.19, "bader_charge_e": 1.41, "atoms'_Hirshfeld_moments_muB": [1.0, -0.1, 0.0, 0.2], "moment_of_the_cell_muB": 2.0, "highest_filled_and_lowest_empty_level_on_the_mesh_from_the_vacuum_eV": [-3.78, -3.47], "binding_within_the_cluster_lifted_off_and_frozen_eV": 11.35, "binding_of_that_frozen_cluster_to_the_slab_eV": 3.89, "distance_to_its_periodic_image_ang": 9.4, "atoms_from_its_middle_ang": ["Nb 1.20 -1.58 -0.49", "Nb 1.13 0.78 0.12", "Nb -1.18 -0.73 0.10", "Nb -1.16 1.52 0.27"], "nearest_slab_atoms_ang": ["Se -0.42 -0.93 -2.33", "Se 1.38 1.82 -2.29", "Se 3.12 -0.94 -2.22", "Se -1.86 1.86 -2.31", "Se 1.40 -3.86 -2.23", "Se -3.55 -1.01 -2.30"]}, "heaped": {"shape": "three-dimensional", "raised_atoms": 1, "distances_between_neighbours_ang": [2.42, 2.6, 2.6, 2.71, 2.71, 2.83], "each_atom's_nearest_in_the_slab_ang": ["Se 2.45, Se 2.51, Se 2.73", "Se 4.13", "Se 2.44, Se 2.50, Se 2.73", "Se 2.64, Se 2.64"], "heights_over_the_clean_slab's_highest_atom_but_H_ang": [1.66, 3.9, 1.66, 2.05], "largest_move_of_a_slab_atom_but_H_ang": 0.49, "bader_charge_e": 1.92, "atoms'_Hirshfeld_moments_muB": [0.2, -0.8, 0.2, 0.1], "moment_of_the_cell_muB": 0.0, "highest_filled_and_lowest_empty_level_on_the_mesh_from_the_vacuum_eV": [-3.67, -3.48], "binding_within_the_cluster_lifted_off_and_frozen_eV": 11.34, "binding_of_that_frozen_cluster_to_the_slab_eV": 4.55, "distance_to_its_periodic_image_ang": 10.4, "atoms_from_its_middle_ang": ["Nb 0.12 -1.57 -0.66", "Nb -0.09 -0.05 1.58", "Nb -1.30 0.89 -0.66", "Nb 1.27 0.73 -0.27"], "nearest_slab_atoms_ang": ["Se -1.85 -1.07 -2.01", "Se 0.20 2.18 -2.20", "Se 1.98 -0.91 -2.20", "Se -3.19 2.00 -2.28", "Se 0.14 -3.76 -2.28", "Mo -1.43 1.02 -3.86", "Mo 0.17 -1.75 -3.87", "Se 3.44 1.99 -2.34"]}}, "states_in_HSE06+D3(BJ)": {"flat": {"moment_of_the_cell_muB": 2.0, "highest_filled_and_lowest_empty_level_on_the_mesh_from_the_vacuum_eV": [-3.77, -3.22]}, "heaped": {"moment_of_the_cell_muB": 0.0, "highest_filled_and_lowest_empty_level_on_the_mesh_from_the_vacuum_eV": [-3.67, -3.17]}, "clean slab": {"band_edges_from_the_vacuum_on_a_3x3_mesh_through_Gamma_eV": [-5.72, -3.81]}, "D3's_part_of_heaped_less_flat_which_can_jump_with_coordination_eV": 0.03}, "lone_adatom": {"binding_against_the_free_atom_eV": {"HSE06+D3(BJ)": 2.44}, "in_r²SCAN+rVV10": {"each_atom's_nearest_in_the_slab_ang": ["Se 2.50, Se 2.50, Se 2.50"], "heights_over_the_clean_slab's_highest_atom_but_H_ang": [1.51], "largest_move_of_a_slab_atom_but_H_ang": 0.18, "bader_charge_e": 0.91, "atoms'_Hirshfeld_moments_muB": [2.8], "moment_of_the_cell_muB": 5.0, "highest_filled_and_lowest_empty_level_on_the_mesh_from_the_vacuum_eV": [-4.03, -3.33]}}, "free_atom's_unpaired_electrons": {"r²SCAN+rVV10": 5.0, "PBEsol": 5.0, "rev-vdW-DF2": 5.0, "HSE06+D3(BJ)": 5.0}, "bulk_metal_cohesive_energy_eV": {"r²SCAN+rVV10": 6.76, "PBEsol": 7.7, "rev-vdW-DF2": 7.34}, "clean_slab_in_r²SCAN+rVV10": {"band_edges_from_the_vacuum_on_a_3x3_mesh_through_Gamma_eV": [-5.58, -4.01]}, "other_runs": "Those of the lone adatom, the clean slab and the other references are in this pair's record of two atoms, and each smaller cluster's in its own.", "notes_on_the_results": {"doubts": ["With 2 Nb a reacted structure lies lower in r²SCAN+rVV10, so the intact ones that the energies use are only metastable.", "The program questioned the state or energy of the flat cluster of 3 in PBEsol (unconfirmed_state), the flat cluster of 3 in rev-vdW-DF2 (unconfirmed_state), the free atom in PBEsol (fractionally_occupied_shell) and the free atom in rev-vdW-DF2 (fractionally_occupied_shell)."]}, "run_times": ["relaxations with a learned potential, and not DFT, 5 runs (52 atoms): 1 to 17 s each on one shared H100.", "search for a cluster's structures on the learned potential PET-MAD-S v1.6.0 (52 atoms): 248 s on 8 vCPUs (AMD EPYC).", "search for a cluster's structures on the learned potential PET-OMat-S v1.0.0 (52 atoms): 148 s on 8 vCPUs (Intel Xeon).", "r²SCAN+rVV10 points of a first look at a cluster, in the DFT code, 10 runs (52 atoms): 14 to 20 s each on one H100.", "r²SCAN+rVV10 points of a first look at a cluster (first steps chosen on PET-MAD-S v1.6.0, corrected to them), in the DFT code, 3 runs (52 atoms): 23 to 26 s each on one H100.", "r²SCAN+rVV10 points of a first look at a cluster (first steps chosen on PET-OMat-S v1.0.0, corrected to them), in the DFT code, 4 runs (52 atoms): 21 to 26 s each on one H100.", "r²SCAN+rVV10 points that relax a cluster (first steps chosen on PET-OMat-S v1.0.0, corrected to them), in the DFT code, 2 runs (52 atoms): 20 to 30 s each on one H100.", "r²SCAN+rVV10 points that relax a cluster, in the DFT code, 3 runs (52 atoms): 15 to 45 s each on one H100.", "r²SCAN+rVV10 points that relax a cluster (first steps chosen on PET-MAD-S v1.6.0, corrected to them), in the DFT code (52 atoms): 26 s on one H100.", "r²SCAN+rVV10 points that relax a cluster, with the search for lower states (first steps chosen on PET-OMat-S v1.0.0, corrected to them), in the DFT code, 2 runs (52 atoms): 54 to 92 s each on one H100.", "r²SCAN+rVV10 points that relax a cluster, with the search for lower states, in the DFT code, 2 runs (52 atoms): 32 to 89 s each on one H100.", "r²SCAN+rVV10 points that relax a cluster, with the search for lower states (first steps chosen on PET-MAD-S v1.6.0, corrected to them), in the DFT code (52 atoms): 101 s on one H100.", "PBEsol points that relax a cluster, with the search for lower states (first steps chosen on PET-OMat-S v1.0.0, corrected to them), in the DFT code, 2 runs (52 atoms): 24 to 34 s each on one H100.", "rev-vdW-DF2 points that relax a cluster, with the search for lower states (first steps chosen on PET-OMat-S v1.0.0, corrected to them), in the DFT code, 2 runs (52 atoms): 30 to 39 s each on one H100.", "HSE06+D3(BJ) single point of a cluster on its slab, with the search for lower states, in the DFT code, 2 runs (52 atoms): 73 to 96 s each on one H100.", "r²SCAN+rVV10 single points of a cluster lifted off its slab, with the search for lower states, in the DFT code, 2 runs (4 atoms): 10 to 23 s each on one H100."]}